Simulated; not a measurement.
{"series": "Adsorption of imidazole on H-ended (100) faces", "what_changes": "the semiconductor", "about": "These values are gathered from the members' own records, and the series may have further members that aren't given here. A pair of members is compared in the methods that have both. The methods disagree on it if two put it in opposite orders, each by more than any stated margin, and it's otherwise too close to tell if one is within that margin. Signs are counted likewise. A percentage is null where the mean size is within the margin. Agreement between methods doesn't show that they're right.", "quantities": [{"quantity": "adsorption energy, in eV", "methods_and_checks": ["Plane-wave PAW DFT, with one adsorbate in a periodic slab's cell. A learned potential proposed the poses, r²SCAN+rVV10 relaxed the best, and the other functionals took its lowest structure, which they relaxed again on metals and left as it was elsewhere, so another form may be lower in them. Each value is for the lowest structure found in which the adsorbate stays whole, counted from the clean slab and the free adsorbate, and is negative for binding. A member that reacted in every start, or in effect in its lowest structure, is missing. Reactions weren't searched for and no barrier was calculated, so a member with no remark on a lower product may be only metastable too. Members can also differ in their cell, as each one's coverage shows, and unlike surfaces in their slab's thickness and in how fully they're ended."], "members": [{"member": "diamond(100)-(2×1), with one H on each dimer atom", "note": "1.0 per nm²; no bond to the surface; its class is unchecked against measurements", "r²SCAN+rVV10": -0.38, "rev-vdW-DF2": -0.32, "RPBE-D3": -0.33, "HSE06-D3": -0.37, "ωB97M-V": -0.44}, {"member": "Si(100)-(2×1), with one H on each dimer atom", "note": "0.8 per nm²; no bond to the surface; its class is unchecked against measurements", "r²SCAN+rVV10": -0.3, "rev-vdW-DF2": -0.3, "RPBE-D3": -0.29, "HSE06-D3": -0.36, "ωB97M-V": -0.35}, {"member": "Si₀.₅Ge₀.₅(100)-(2×1), with one H on each dimer atom", "note": "0.8 per nm²; no bond to the surface; its class is unchecked against measurements", "r²SCAN+rVV10": -0.33, "rev-vdW-DF2": -0.33, "RPBE-D3": -0.32, "HSE06-D3": -0.4, "ωB97M-V": -0.38}], "agreement": {"margin": 0.05, "all methods": {"on_each_member's_sign": {"agree": 3, "disagree": 0}, "on_each_pair's_order": {"agree": 0, "disagree": 0, "too_close_to_tell": 3}}, "rev-vdW-DF2 against r²SCAN+rVV10": {"on_each_member's_sign": {"agree": 3, "disagree": 0}, "on_each_pair's_order": {"agree": 0, "disagree": 0, "too_close_to_tell": 3}, "mean_difference": 0.02, "mean_absolute_difference_as_percent_of_the_mean_size": 5.9, "mean_absolute_difference_in_changes_between_members_as_percent_of_their_mean_size": 75.0}, "RPBE-D3 against r²SCAN+rVV10": {"on_each_member's_sign": {"agree": 3, "disagree": 0}, "on_each_pair's_order": {"agree": 0, "disagree": 0, "too_close_to_tell": 3}, "mean_difference": 0.0233, "mean_absolute_difference_as_percent_of_the_mean_size": 6.9, "mean_absolute_difference_in_changes_between_members_as_percent_of_their_mean_size": 50.0}, "HSE06-D3 against r²SCAN+rVV10": {"on_each_member's_sign": {"agree": 3, "disagree": 0}, "on_each_pair's_order": {"agree": 0, "disagree": 0, "too_close_to_tell": 3}, "mean_difference": -0.04, "mean_absolute_difference_as_percent_of_the_mean_size": 13.9, "mean_absolute_difference_in_changes_between_members_as_percent_of_their_mean_size": 100.0}, "ωB97M-V against r²SCAN+rVV10": {"on_each_member's_sign": {"agree": 3, "disagree": 0}, "on_each_pair's_order": {"agree": 1, "disagree": 0, "too_close_to_tell": 2}, "mean_difference": -0.0533, "mean_absolute_difference_as_percent_of_the_mean_size": 15.8, "mean_absolute_difference_in_changes_between_members_as_percent_of_their_mean_size": 12.5}}}]}